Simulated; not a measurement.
{"formula": "ZrRh4Si2", "space_group": "Pnma", "property": "Bader charges", "method": {"name": "r²SCAN, with Bader's analysis of the density", "program": "our DFT code", "known_error": "In our tests on over 100 crystals, our DFT code's and VASP's mean charges of an element differed by 0.01 e in the median, and by about 0.3 e at most, in perchlorates, where our DFT code's match a calculation with all the electrons."}, "notes": ["Sites are numbered by element in the order of the structure's list, and are given only where an element's atoms differ by 0.05 e or more.", "A Bader charge is not an oxidation state: in a salt it's usually smaller, and in an alloy it also counts how the atoms share the space.", "Our own script averages the atoms' charges, and gives any maximum of the density on a bond between two like atoms of a non-metal or metalloid to those atoms.", "Electrons between the atoms, as in an electride, count as an atom's unless the density has a maximum there."], "values": {"mean_charges_e": {"Zr": 1.8, "Rh": -0.85, "Si": 0.79}, "charges_of_unlike_sites_e": {"Rh1": -0.76, "Rh2": -0.84, "Rh3": -0.87, "Rh4": -0.92}, "mean_basin_volumes_Å3": {"Zr": 12.5, "Rh": 16.7, "Si": 10.1}}, "structure": {"cell": {"a": 11.172, "b": 4.044, "c": 8.816}, "sites": [["Zr", "4c", 0.1749, 0.25, 0.1459], ["Rh", "4c", 0.1591, 0.25, 0.4914], ["Rh", "4c", 0.2349, 0.25, 0.8059], ["Rh", "4c", 0.4409, 0.25, 0.171], ["Rh", "4c", 0.5008, 0.25, 0.6142], ["Si", "4c", 0.3617, 0.25, 0.4142], ["Si", "4c", 0.4418, 0.25, 0.8828]], "relaxed_in": "r²SCAN", "starting_structure": "a guess, made by putting other elements into another crystal's structure, and relaxing or resizing it with learned potentials"}, "ground_state": {"method": "r²SCAN", "program": "our DFT code", "energy_above_hull_meV_per_atom": 0, "magnetic_order": "none"}, "run_times": {"this_property": ["Our DFT code, r²SCAN single point with Bader charges (28 atoms, 216 k-points): 71 s on 16 vCPUs (Intel Xeon)."]}}